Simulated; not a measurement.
{"property": "how strain changes a point defect's energies", "host": "bixbyite In2O3", "formula": "In2O3", "defect": "Ga on a site of In paired with Mo on a site of In", "symbol": "Ga_In–Mo_In", "method": "Plane-wave PAW DFT, in a supercell of 160 sites with one k-point away from Γ, Gaussian smearing of 0.01 eV and no symmetry, at 0 K and without vibrations, dispersion or spin–orbit coupling. Each charge starts from its own lowest site, structure and spin, which a search of many sites, rebonded shapes and random moves had found in r²SCAN and HSE06, without strain and with an older build. HSE06 relaxed the atoms to 0.005 eV/Å without strain, and to 0.01 at each strain of the series. DD-r²SCAN and r²SCAN each moved the atoms again, without strain. Each method has its own lattice and elastic constants, and its cutoff's middle is 510 eV in HSE06, 570 eV in DD-r²SCAN and 570 eV in r²SCAN. DD-r²SCAN is a dielectric-dependent global hybrid on r²SCAN, whose 23.2% of exact exchange is the inverse of r²SCAN's optical permittivity. Each relaxed cell was searched for lower electronic states, with an open shell's net spin held. A strained one starts from the unstrained structure and magnetic order, so another form may come lower under strain. Dipoles come from the stress less the perfect supercell's, averaged over the defect's own symmetry. Charged formation energies have Kumagai and Oba's correction, with r²SCAN's static permittivity and its slope in the strain. Their dipoles take the band edge's own slope, in place of the program's estimated offset.", "known_error": "Against measurements, and as a share of their mean size, HSE06 missed the volumes of 12 dopants in Si, Ge, GaAs and diamond by 20% on average, the pressure shifts of 16 levels in Si, Ge, GaAs and InP by 19%, and the traceless dipoles of 6 defects in Si and diamond by 26%, with every clear sign right. Most of those levels' shifts are largely the band's own. No other host was checked, and so no oxide or nitride.", "definitions": "Strain and stress are positive in tension. The conventional cell's a lies along x and its b in the plane of x and y, and tensors are listed as xx, yy, zz, yz, xz and xy. The elastic dipole is minus the formation energy's slope in the strain, with the atoms' chemical potentials fixed. The relaxation volume is that energy's slope in the pressure, where 1 Å³ is 6.24 meV/GPa. It's the crystal's change of volume at a fixed number of sites. An atom's listed neighbours are only its nearest, and may leave out bonds that are over about a tenth longer. A charged defect's values depend on where its electrons go, and have the Fermi level tied to the valence band's top unless they name the conduction band. Where a strain splits either edge, dipoles and slopes take its mean, while the series takes the highest valence state and the lowest conduction one. Under biaxial strain the crystal is a film on the named plane with a free face, and under uniaxial stress a bar along the named direction with free sides, both by linear elasticity. Slopes are for the printed orientation under each equivalent plane or direction. The series takes at each sign the one that lowers the energy most, as if the defect could turn. Each charge is oriented and turned by itself, so the difference of two charges' printed slopes needn't be a level's. The values hold only for the printed form and its copies under the host's symmetry. Any form on an unlike site or along an unlike bond wasn't strained, though it can lie close in energy and have slopes of the other sign.", "notes": ["All the methods share a supercell and k-point that needn't have the host's symmetry. Where an unpaired electron has nearly equal orbitals to choose from, that can pick one or turn the dipole.", "In HSE06 the correction for the charge's images gives +3 Å³ of the relaxation volume of the charge +3, which is less sure for that."], "host_crystal": {"space_group": "Ia-3", "a_b_c_Å": {"HSE06": [10.139, 10.139, 10.139], "DD-r²SCAN": [10.079, 10.079, 10.079], "r²SCAN": [10.157, 10.157, 10.157]}, "volume_per_atom_Å3": {"HSE06": 13.03, "DD-r²SCAN": 12.8, "r²SCAN": 13.1}, "bulk_modulus_GPa": {"HSE06": 171, "DD-r²SCAN": 186, "r²SCAN": 169}, "elastic_constants_in_HSE06_GPa": {"C11": 260, "C12": 127, "C44": 67}, "band_gap_eV": {"HSE06": 2.64, "DD-r²SCAN": 3.67, "r²SCAN": 1.67}, "gap_under_pressure_meV_per_GPa": {"HSE06": 37.1, "DD-r²SCAN": 35.6, "r²SCAN": 33.7}, "dipole_to_add_per_unit_charge_for_the_conduction_band_in_HSE06_eV": [6.3, 6.3, 6.3, 0.0, 0.0, 0.0]}, "states": [{"charge": 3, "net_spin_μB": 0, "structure_in_HSE06": {"point_group_within_0.1_Å": "1", "in_words": "One Ga has 5 O at 1.93 to 2.06 Å, and lies 0.26 Å from a site of In, which in the perfect crystal has 6 neighbours at a mean 2.19 Å. One Mo has 4 O at 1.79 to 1.85 Å and 2 O at 2.17 Å, and lies on a site of In, which in the perfect crystal has 6 neighbours at a mean 2.19 Å. The host's other largest moves are O by 0.42 Å, O by 0.35 Å and O by 0.34 Å.", "nearest_atoms_Å": ["Mo -1.50 0.13 -1.37", "Ga 1.50 -0.13 1.37", "O -0.21 -0.86 -0.63", "O -2.09 1.44 -0.23", "O -0.17 1.11 -2.20", "O -2.16 -1.18 -2.51", "O 2.65 -0.88 2.72", "O 0.47 1.27 2.29", "O 2.21 1.25 0.17", "O 0.05 -1.33 2.15", "O 2.53 -1.37 0.10", "O -2.72 1.29 -2.73", "O -2.72 -1.01 0.02"]}, "Bader_charges_and_volumes_in_HSE06": "Ga +1.99 e and 8.3 Å³; Mo +2.91 e and 8.9 Å³; the perfect host's In +1.97 e and 12.1 Å³; the perfect host's O -1.32 e and 13.6 Å³", "elastic_dipole_eV": {"HSE06": [-6.4, -5.8, -6.1, 0.4, 2.9, 0.6], "DD-r²SCAN": [-7.4, -6.7, -7.3, 0.7, 3.1, 0.7], "r²SCAN": [-6.3, -5.6, -6.3, 0.5, 2.9, 0.6]}, "relaxation_volume_Å3": {"HSE06": -5.8, "DD-r²SCAN": -6.1, "r²SCAN": -5.8}, "relaxation_volume_with_the_Fermi_level_at_the_conduction_band_Å3": {"HSE06": 12.1, "DD-r²SCAN": 11.0, "r²SCAN": 10.4}, "slopes_of_the_formation_energy": {"meV_per_%_of_biaxial_strain": {"(0 0 1)": {"HSE06": 63, "DD-r²SCAN": 68, "r²SCAN": 56}, "(0 1 0)": {"HSE06": 69, "DD-r²SCAN": 79, "r²SCAN": 70}, "(1 0 0)": {"HSE06": 57, "DD-r²SCAN": 64, "r²SCAN": 57}}, "meV_per_%_of_strain_under_uniaxial_stress": {"[1 1 0], [0 1 1]": {"HSE06": 13, "DD-r²SCAN": 14, "r²SCAN": 11}, "[1 -1 0]": {"HSE06": 30, "DD-r²SCAN": 32, "r²SCAN": 27}, "[1 0 -1]": {"HSE06": 62, "DD-r²SCAN": 68, "r²SCAN": 62}, "[1 0 1]": {"HSE06": -16, "DD-r²SCAN": -13, "r²SCAN": -14}, "[0 1 -1]": {"HSE06": 25, "DD-r²SCAN": 31, "r²SCAN": 27}}}}, {"charge": 2, "net_spin_μB": 1, "structure_in_HSE06": {"point_group_within_0.04_Å": "1", "in_words": "One Mo has 4 O at 1.81 to 1.95 Å and 2 O at 2.19 to 2.20 Å, and lies on a site of In, which in the perfect crystal has 6 neighbours at a mean 2.19 Å. One Ga has 5 O at 1.89 to 2.10 Å, and lies 0.18 Å from a site of In, which in the perfect crystal has 6 neighbours at a mean 2.19 Å. The host's other largest moves are O by 0.45 Å, O by 0.35 Å and O by 0.32 Å. The largest moments, in μB, are 0.81 on Mo.", "nearest_atoms_Å": ["Mo -1.17 -0.10 -1.29", "Ga 1.17 0.10 1.29", "O -0.69 1.31 -0.25", "O 1.99 -1.30 2.27", "O -0.55 -1.49 -2.45", "O -2.52 -1.17 -0.41", "O -2.56 0.87 -2.25", "O -0.20 0.88 2.50", "O 0.13 -1.15 0.13", "O 2.21 0.89 -0.21", "O 2.44 1.36 2.39", "O 0.08 1.02 -2.69"]}, "Bader_charges_and_volumes_in_HSE06": "Mo +2.65 e and 9.9 Å³; Ga +1.99 e and 8.3 Å³", "elastic_dipole_eV": {"HSE06": [-11.3, -12.0, -9.9, -1.6, 0.9, -0.4], "DD-r²SCAN": [-12.2, -12.7, -10.7, -1.7, 0.9, -0.4], "r²SCAN": [-10.9, -11.4, -9.5, -1.7, 0.9, -0.4]}, "relaxation_volume_Å3": {"HSE06": -10.4, "DD-r²SCAN": -10.2, "r²SCAN": -10.0}, "relaxation_volume_with_the_Fermi_level_at_the_conduction_band_Å3": {"HSE06": 1.5, "DD-r²SCAN": 1.2, "r²SCAN": 0.8}, "slopes_of_the_formation_energy": {"meV_per_%_of_biaxial_strain": {"(0 0 1)": {"HSE06": 137, "DD-r²SCAN": 141, "r²SCAN": 128}, "(0 1 0)": {"HSE06": 95, "DD-r²SCAN": 100, "r²SCAN": 90}, "(1 0 0)": {"HSE06": 109, "DD-r²SCAN": 110, "r²SCAN": 100}}, "meV_per_%_of_strain_under_uniaxial_stress": {"[1 1 0]": {"HSE06": 51, "DD-r²SCAN": 54, "r²SCAN": 49}, "[1 -1 0]": {"HSE06": 41, "DD-r²SCAN": 43, "r²SCAN": 38}, "[1 0 -1]": {"HSE06": 43, "DD-r²SCAN": 47, "r²SCAN": 42}, "[1 0 1]": {"HSE06": 21, "DD-r²SCAN": 22, "r²SCAN": 19}, "[0 1 -1]": {"HSE06": 16, "DD-r²SCAN": 16, "r²SCAN": 12}, "[0 1 1]": {"HSE06": 58, "DD-r²SCAN": 60, "r²SCAN": 56}}}}, {"charge": 1, "net_spin_μB": 2, "structure_in_HSE06": {"point_group_within_0.04_Å": "1", "in_words": "One Mo has 6 O at 2.00 to 2.17 Å, and lies on a site of In, which in the perfect crystal has 6 neighbours at a mean 2.19 Å. One Ga has 5 O at 2.00 to 2.04 Å and 1 O at 2.23 Å, and lies on a site of In, which in the perfect crystal has 6 neighbours at a mean 2.18 Å. The largest moments, in μB, are 1.62 on Mo.", "nearest_atoms_Å": ["Mo -0.04 -1.11 -1.25", "Ga 0.04 1.11 1.25", "O -1.22 -0.40 0.20", "O 1.29 2.41 2.11", "O 0.91 -2.56 -0.23", "O -0.88 2.32 -0.08", "O -0.93 -2.57 -2.32", "O 1.21 -0.44 -2.69", "O 0.85 -0.21 2.56", "O -1.33 1.91 2.52", "O 1.26 0.17 -0.08", "O -1.38 0.08 -2.43"]}, "Bader_charges_and_volumes_in_HSE06": "Mo +2.34 e and 11.3 Å³; Ga +2.00 e and 7.8 Å³", "elastic_dipole_eV": {"HSE06": [-12.5, -13.4, -12.9, -0.9, 0.2, 1.1], "DD-r²SCAN": [-13.2, -14.1, -13.6, -1.0, 0.2, 1.0], "r²SCAN": [-12.2, -12.9, -12.4, -0.9, 0.3, 0.9]}, "relaxation_volume_Å3": {"HSE06": -12.1, "DD-r²SCAN": -11.7, "r²SCAN": -11.9}, "relaxation_volume_with_the_Fermi_level_at_the_conduction_band_Å3": {"HSE06": -6.2, "DD-r²SCAN": -6.0, "r²SCAN": -6.5}, "slopes_of_the_formation_energy": {"meV_per_%_of_biaxial_strain": {"(0 0 1)": {"HSE06": 132, "DD-r²SCAN": 135, "r²SCAN": 127}, "(0 1 0)": {"HSE06": 124, "DD-r²SCAN": 125, "r²SCAN": 117}, "(1 0 0)": {"HSE06": 141, "DD-r²SCAN": 143, "r²SCAN": 131}}, "meV_per_%_of_strain_under_uniaxial_stress": {"[1 1 0]": {"HSE06": 31, "DD-r²SCAN": 33, "r²SCAN": 31}, "[1 -1 0]": {"HSE06": 59, "DD-r²SCAN": 60, "r²SCAN": 56}, "[1 0 -1]": {"HSE06": 44, "DD-r²SCAN": 46, "r²SCAN": 44}, "[1 0 1]": {"HSE06": 40, "DD-r²SCAN": 40, "r²SCAN": 36}, "[0 1 -1]": {"HSE06": 35, "DD-r²SCAN": 37, "r²SCAN": 33}, "[0 1 1]": {"HSE06": 60, "DD-r²SCAN": 62, "r²SCAN": 57}}}}], "levels": [{"transition": "(+3/+2)", "notes": ["These charges' lowest forms are different centres, on unlike sites, along unlike axes or with their parts exchanged. So this level and its shifts hold only if the defect can move from one to the other."], "above_the_valence_band_eV": {"HSE06": 1.63, "DD-r²SCAN": 1.89, "r²SCAN": 1.09}, "growth_of_its_distance_from_the_valence_band_meV_per_GPa": {"HSE06": -29, "DD-r²SCAN": -25, "r²SCAN": -27}, "growth_of_its_distance_from_the_conduction_band_meV_per_GPa": {"HSE06": 66, "DD-r²SCAN": 61, "r²SCAN": 60}}, {"transition": "(+2/+1)", "notes": ["These charges' lowest forms are different centres, on unlike sites, along unlike axes or with their parts exchanged. So this level and its shifts hold only if the defect can move from one to the other.", "In r²SCAN it lies outside the gap."], "above_the_valence_band_eV": {"HSE06": 2.45, "DD-r²SCAN": 2.74, "r²SCAN": 1.85}, "growth_of_its_distance_from_the_valence_band_meV_per_GPa": {"HSE06": -11, "DD-r²SCAN": -9, "r²SCAN": -11}, "growth_of_its_distance_from_the_conduction_band_meV_per_GPa": {"HSE06": 48, "DD-r²SCAN": 45, "r²SCAN": 45}}], "agreement_of_the_methods": "Each of the defect's volumes and slopes has 3 methods. Of the 36 that aren't close to zero, they agree on every sign, and their range is a median 10% of the largest size. They agree on the order of the charges' volumes.", "series_in_HSE06": {"hydrostatic_pressure": {"volume_change_%": [-1.5, 0.0, 1.5], "pressure_GPa": [2.66, 0.0, -2.47], "band_gap_eV": [2.734, 2.637, 2.543], "charge_+3": {"change_in_formation_energy_meV": [-98, 0, 82], "the_same_at_the_conduction_band_meV": [192, 0, -201], "mean_distance_from_Ga_to_its_5_nearest_O_Å": [1.98, 1.989, 1.997], "mean_distance_from_Mo_to_its_4_nearest_O_Å": [1.831, 1.831, 1.83]}, "charge_+2": {"change_in_formation_energy_meV": [-168, 0, 159], "the_same_at_the_conduction_band_meV": [25, 0, -30], "mean_distance_from_Mo_to_its_4_nearest_O_Å": [1.898, 1.901, 1.904], "mean_distance_from_Ga_to_its_5_nearest_O_Å": [1.983, 1.993, 2.003]}, "charge_+1": {"change_in_formation_energy_meV": [-198, 0, 188], "the_same_at_the_conduction_band_meV": [-101, 0, 94], "mean_distance_from_Mo_to_its_6_nearest_O_Å": [2.052, 2.059, 2.065], "mean_distance_from_Ga_to_its_6_nearest_O_Å": [2.045, 2.057, 2.07]}, "(+3/+2)_between_different_centres_above_the_valence_band_eV": [1.563, 1.634, 1.711], "(+2/+1)_between_different_centres_above_the_valence_band_eV": [2.42, 2.449, 2.478]}, "biaxial_strain_on_(0 0 1)_unless_another_is_named": {"strain_%": [-2.0, -1.0, 0.0, 1.0, 2.0], "stress_GPa": [-5.54, -2.7, 0.0, 2.56, 4.99], "volume_change_per_unit_strain": 1.02, "band_gap_eV": [2.72, 2.685, 2.637, 2.558, 2.467], "rise_of_the_valence_top_beyond_its_mean_slope_meV": [38, 15, 0, 13, 33], "charge_+3": {"plane": ["(0 1 0)", "(0 1 0)", null, "(1 0 0)", "(1 0 0)"], "change_in_formation_energy_meV": [-57, -31, 0, 84, 168], "the_same_at_the_conduction_band_meV": [191, 112, 0, -154, -343], "mean_distance_from_Ga_to_its_5_nearest_O_Å": [1.978, 1.983, 1.989, 1.995, 2.001], "mean_distance_from_Mo_to_its_4_nearest_O_Å": [1.829, 1.83, 1.831, 1.827, 1.823]}, "charge_+2": {"plane": ["(0 0 1)", "(0 0 1)", null, "(0 1 0)", "(0 1 0)"], "change_in_formation_energy_meV": [-212, -109, 0, 112, 225], "the_same_at_the_conduction_band_meV": [-47, -14, 0, -47, -116], "mean_distance_from_Mo_to_its_4_nearest_O_Å": [1.893, 1.897, 1.901, 1.902, 1.902], "mean_distance_from_Ga_to_its_5_nearest_O_Å": [1.978, 1.985, 1.993, 1.998, 2.003]}, "charge_+1": {"plane": ["(1 0 0)", "(1 0 0)", null, "(0 1 0)", "(0 1 0)"], "change_in_formation_energy_meV": [-253, -128, 0, 132, 259], "the_same_at_the_conduction_band_meV": [-170, -80, 0, 52, 89], "mean_distance_from_Mo_to_its_6_nearest_O_Å": [2.05, 2.054, 2.059, 2.063, 2.068], "mean_distance_from_Ga_to_its_6_nearest_O_Å": [2.039, 2.048, 2.057, 2.069, 2.088]}, "(+3/+2)_between_different_centres_above_the_valence_band_eV": [1.478, 1.555, 1.634, 1.662, 1.69], "(+2/+1)_between_different_centres_above_the_valence_band_eV": [2.408, 2.43, 2.449, 2.468, 2.483], "notes": ["At +2%, (+2/+1) lies in the conduction band, so the charge +1 isn't stable in the gap there, though the supercell holds it."]}, "uniaxial_stress_along_[1 1 0]_unless_another_is_named": {"strain_%": [-1.0, 0.0, 1.0], "stress_GPa": [-1.81, 0.0, 1.74], "volume_change_per_unit_strain": 0.35, "band_gap_eV": [2.654, 2.637, 2.612], "rise_of_the_valence_top_beyond_its_mean_slope_meV": [5, 0, 3], "charge_+3": {"direction": ["[1 0 -1]", null, "[1 0 1]"], "change_in_formation_energy_meV": [-49, 0, -10], "the_same_at_the_conduction_band_meV": [1, 0, -87], "mean_distance_from_Ga_to_its_5_nearest_O_Å": [1.983, 1.989, 1.987], "mean_distance_from_Mo_to_its_4_nearest_O_Å": [1.831, 1.831, 1.83]}, "charge_+2": {"direction": ["[0 1 1]", null, "[0 1 -1]"], "change_in_formation_energy_meV": [-48, 0, 20], "the_same_at_the_conduction_band_meV": [-15, 0, -31], "mean_distance_from_Mo_to_its_4_nearest_O_Å": [1.899, 1.901, 1.9], "mean_distance_from_Ga_to_its_5_nearest_O_Å": [1.989, 1.993, 1.994]}, "charge_+1": {"direction": ["[0 1 1]", null, "[1 1 0]"], "change_in_formation_energy_meV": [-56, 0, 32], "the_same_at_the_conduction_band_meV": [-39, 0, 6], "mean_distance_from_Mo_to_its_6_nearest_O_Å": [2.057, 2.059, 2.06], "mean_distance_from_Ga_to_its_6_nearest_O_Å": [2.052, 2.057, 2.061]}, "(+3/+2)_between_different_centres_above_the_valence_band_eV": [1.634, 1.634, 1.664], "(+2/+1)_between_different_centres_above_the_valence_band_eV": [2.441, 2.449, 2.46]}}, "run_times": ["HSE06 relaxation and search for lower states of the perfect supercell, in the DFT code (160 atoms): 33 s on one H200.", "HSE06 relaxation and search for lower states, in the DFT code, 3 runs (160 atoms): 39 to 48 s each on one H100.", "HSE06 relaxations and searches for lower states under strain of the perfect supercell, in the DFT code (160 atoms): 53 s on one H100.", "HSE06 relaxations and searches for lower states under strain of the perfect supercell, in the DFT code, 8 runs (160 atoms): 51 to 116 s each on one H200.", "HSE06 relaxations and searches for lower states under strain, in the DFT code, 3 runs (160 atoms): 246 to 305 s each on one H100.", "DD-r²SCAN relaxation and search for lower states of the perfect supercell, in the DFT code (160 atoms): 50 s on one H100.", "DD-r²SCAN relaxation and search for lower states, in the DFT code, 3 runs (160 atoms): 49 to 83 s each on one H100.", "r²SCAN relaxation and search for lower states of the perfect supercell, in the DFT code (160 atoms): 91 s on 16 vCPUs (AMD EPYC).", "r²SCAN relaxation and search for lower states, in the DFT code, 3 runs (160 atoms): 228 to 360 s each on 16 vCPUs (AMD EPYC 9755, Intel Xeon 6975P-C)."]}